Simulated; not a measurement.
{"formula": "La2NiAg", "space_group": "P2_1/m", "property": "orbital make-up of the electronic states", "method": {"name": "r²SCAN, with Löwdin's projections of the states", "program": "our DFT code", "known_error": "In our tests on 61 crystals, our DFT code and VASP agreed within 0.05 eV on a centre and 1 point on a share nine times in ten, but another choice of orbitals often changes a share by 10 to 60% of itself, and typically moves a centre by 0.1 eV, or by 0.3 for an early metal's d and 0.7 for a metal's p."}, "notes": ["Our DFT code projects the states on free atoms' orbitals, made orthogonal by Löwdin's method, and our own script averages over energy, so counts and shares are approximate.", "A shell's centre is the mean energy of the middle 80% of its filled states, over all its element's atoms, and its marks are the means around their 10% and 90% points. Its count includes its share of the bonds, so a formally empty shell has one too.", "Energies are from the Fermi level, and states are counted down to −12 eV, or −17 for La 5d. A shell may have gaps between its marks, so its centre is a mean and needn't be a level. Weight in a distant band can pull a mark far out, and the centre too.", "Densities of states are of both spins, and are converged to about 5%, except beside narrow peaks and in dips. Those at the Fermi level are averaged over about 0.1 eV, so beside a steep edge they take in its tail.", "The rest of the states lies in shells that aren't named, such as most elements' outer s, or in no orbital, as between the atoms. Most metals' empty p shells aren't projected on, so their neighbours' counts and shares take in part of that weight.", "The d shell of La is wide enough to take in part of the neighbours' states, so its weight in the filled states and at the Fermi level can be too high.", "The f shell of La is empty in the free atom, so its count is mixed in from other states, and its weight in the filled states and at the Fermi level depends much on the projection."], "structure": {"cell": {"a": 5.93, "b": 4.54, "c": 8.112, "beta": 108.37}, "sites": [["La", "2e", 0.2305, 0.25, 0.1575], ["La", "2e", 0.2389, 0.25, 0.7203], ["Ni", "2e", 0.6596, 0.25, 0.0353], ["Ag", "2e", 0.657, 0.25, 0.5389]], "relaxed_in": "r²SCAN", "starting_structure": "a guess, made by putting other elements into another crystal's structure, and relaxing or resizing it with learned potentials"}, "values": {"filled_shells": {"La 5d": {"electrons_per_atom": 2.3, "centre_eV": -1.73, "lower_mark_eV": -4.0, "upper_mark_eV": -0.2}, "La 4f": {"electrons_per_atom": 0.2, "centre_eV": -1.49, "lower_mark_eV": -3.8, "upper_mark_eV": -0.2}, "Ni 3d": {"electrons_per_atom": 8.8, "centre_eV": -1.88, "lower_mark_eV": -2.5, "upper_mark_eV": -1.4}, "Ag 4d": {"electrons_per_atom": 9.7, "centre_eV": -5.29, "lower_mark_eV": -5.8, "upper_mark_eV": -4.7}}, "states_at_the_fermi_level_per_eV_per_atom": 0.85, "mean_states_per_eV_per_atom_in_ranges_from_the_fermi_level": {"−1.5 to 0 eV": 0.75, "−0.3 to 0 eV": 0.88, "0 to 0.3 eV": 0.83, "0 to 1.5 eV": 1.21}, "shares_at_the_fermi_level_percent": {"La 5d": 63, "Ni 3d": 9, "La 4f": 6, "Ag 4d": 1, "the rest": 21}, "states_at_the_fermi_level_per_eV_per_atom_of_its_element": {"La 5d": 1.06, "La 4f": 0.095, "Ni 3d": 0.31, "Ag 4d": 0.039}}, "ground_state": {"method": "r²SCAN", "program": "our DFT code", "energy_above_hull_meV_per_atom": 4, "magnetic_order": "none"}, "notes_on_the_results": {"notes": ["Within 1.5 eV of the Fermi level the density of states, per eV and atom and averaged over about 0.1 eV, is highest (2.32) at the lower end of that range. Within 1.5 eV of the Fermi level it is lowest (0.21) at −1.15 eV."]}, "run_times": {"this_property": ["Our DFT code, r²SCAN single point with density of states (8 atoms, 280 k-points, 1,620-point k-mesh for the density of states): 49 s on 16 vCPUs (AMD EPYC)."]}}